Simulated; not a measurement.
{"series": "Thermal ALD from CoH(PF3)4 and SiH2Cl2", "what_changes": "the film or its face", "about": "These values are gathered from the members' own records, and the series may have further members that aren't given here. A pair of members is compared in the methods that have both. The methods disagree on it if two put it in opposite orders, each by more than any stated margin, and it's otherwise too close to tell if one is within that margin. Signs are counted likewise. A percentage is null where the mean size is within the margin. Agreement between methods doesn't show that they're right.", "quantities": [{"quantity": "the lowest temperature at which the film grows, limited or not, in K", "methods_and_checks": ["Our own mean-field simulations of thermal ALD on one face of the film, every 25 °C from 50 to 650 °C, with rate constants from plane-wave DFT: rev-vdW-DF2's structures and vibrations, and each functional's single points. Doses are 10 Pa of the precursor for 2 s and 100 Pa of each co-reactant for 10 s. optB88-vdW is close kin to rev-vdW-DF2, and RPBE has no dispersion, which can give a molecule a false barrier to landing. The model has only the film's own surface and buries free carbon only where a quantity says so, so it can miss the decomposition that ends a real window. It assumes that by-products never return, so that an uphill cycle can run, that a dose of Si or B limits itself, and that just one layer of a compound film can react in a cycle, and mixes freely. It also assumes that H and a co-reactant's own species don't crowd the precursor's, though in DFT's layers they do. Many windows rest on that, so a note gives rev-vdW-DF2's value with shared crowding where it differs. Each cycle has its own list of steps, whose choice can change a carbon-bearing precursor's growth hundreds of times, and decide whether there is any. A full layer can jam, since a step's products need their whole size in it, which can give a false lack of growth. Growth can be very sensitive to those sizes: making one residue 7% smaller cut one cycle's a hundredfold, and giving fragments that differ only in H their own sizes, in place of one, moved some onsets by over 200 K, in several functionals alike. Growth counts as the film's where it's near its composition, the precursor doesn't go on depositing with its residues, and no one foreign solid stays favoured, with over one atom a nm² of its foreign elements on the face, through all the doses (in unlimited growth, the precursor's) of the last cycle, or of most of the last ones where they swing. One usually is after some dose, so a real film may be impure. Growth doesn't count as self-limited where a longer dose of the precursor, or of a co-reactant with Al or Zn, was found to raise the deposit steeply, to several layers. All four functionals put every checked deposition from a halide, a carbonyl or RuO4 too far uphill, by about half of its enthalpy's mean size, so a lack of growth, or etching, may be false even where they agree. This model missed our pass mark against published processes (70% of each outcome right, and temperatures within 50 K, better than guessing their median and 75% in order). So did an earlier version, whose cases guided its changes. It ran at its own doses, on flat faces, and is fitted to no case, but wasn't built blind to any. Growth counted, self-limited or not, at any temperature that the paper tried, unless one foreign solid stayed favoured. The figures are rev-vdW-DF2's. Its new cases are too few for a pass. Of 6 processes that grew the metal, it grew it in 3, but all of those are just old cases with one more dose. In 6 that grew an oxide or a nitride, it grew no metal, but nothing else either. For 7 precursors, its temperatures of decomposition were a mean 219 K from the published ones (42% of the absolute temperature; +162 K with its sign), or 120 K (23%; +40 K) if their carbon can become graphite, against 85 K for guessing their median. Many of the published ones are only upper bounds, and one is disputed. On the old cases, which are no test of the changes, it grew the metal in 19 of the 24 that did (RPBE in 4, and rev-vdW-DF2 in 2 if every adsorbate crowds every other), and wrongly in 3 of the 11 that didn't. It was off by 78 K (16%; +58 K) in 18 lowest reported temperatures of growth, against 47 K for guessing, and by 267 K (50%; +255 K) in 8 of decomposition, or 126 K (24%; +37 K) with graphite, against 86 K. Temperatures outside 50 to 650 °C count as those ends, and without graphite 9 of the 15 precursors didn't decompose below 650 °C. Most of the processes that grew the metal burn the ligands of Ru, Rh or Ir, and none confirms the model's growth from a chloride, or of a silicide or an aluminide. The model also missed our pass mark on published processes for Co, Cu, Ni, Pt, W and four nitrides, with no silicide or aluminide among them. They were listed beforehand, but the model was then changed after runs on closely related cycles, and a few weren't calculated. In rev-vdW-DF2 it grew the metal in 13 of 15 that did (7 if every adsorbate crowds every other, and 4 in RPBE), though two of those were only a Cu precursor's own decomposition. The count stayed at 13 until more of nitrogen's steps were added, which made it 14, but that came after these results had been seen, so the gain is no test. It grew the metal in just 2 of 12 more that had been set aside as poorer tests. It grew a conducting nitride in 2 of 10 that did, and only from 450 °C. Of 28 that gave an oxide, another nitride or nothing, it wrongly grew the conductor in 11 (4 with that crowding), and nothing in 14. With O₂ or O₃ as the only co-reactant, all 12 processes of Co, Cu, Ni and W really gave oxides, but it gave the metal in 7. It was off by a mean 122 K (23% of the absolute temperature; +89 K with its sign) in 11 lowest reported temperatures of growth, most of all on the nitrides, against 79 K for guessing their median. In 11 temperatures of decomposition, many only bounds and none on Cu or Ni, it was off by 264 K (51%; +264 K), or 135 K (26%; +84 K) with graphite, against 66 K. Those figures count as 650 °C the 2 that didn't grow below that, and the 7 that didn't decompose (1 with graphite)."], "members": [{"member": "CoSi(100)", "note": "None up to 923 K in rev-vdW-DF2, r²SCAN+rVV10, optB88-vdW and RPBE. Any metal from the precursor by itself grows at this compound face's rates, though it would soon cover the face, so such growth may be false. "}, {"member": "CoSi₂(110)", "note": "None up to 923 K in rev-vdW-DF2, r²SCAN+rVV10 and RPBE. Any metal from the precursor by itself grows at this compound face's rates, though it would soon cover the face, so such growth may be false. Near or below the simulated amounts of SiCl*, DFT's layers rebuild the face or react, so their saturation is unsure, and a real face may go on reacting.", "optB88-vdW": 823.0}, {"member": "CoSi₂(111)", "note": "None up to 923 K in r²SCAN+rVV10 and RPBE. With shared crowding, none. Any metal from the precursor by itself grows at this compound face's rates, though it would soon cover the face, so such growth may be false. Growth counts as self-limited at 425 to 600 °C in optB88-vdW, though it's unlimited at a lower temperature. Only thresholds tell the two apart, so it may still rise in step with the dose.", "rev-vdW-DF2": 798.0, "optB88-vdW": 573.0}]}, {"quantity": "the lowest temperature at which the precursor by itself goes on depositing its metal, or a carbide, nitride, oxide or phosphide of it, in K", "methods_and_checks": ["Our own mean-field simulations of thermal ALD on one face of the film, every 25 °C from 50 to 650 °C, with rate constants from plane-wave DFT: rev-vdW-DF2's structures and vibrations, and each functional's single points. Doses are 10 Pa of the precursor for 2 s and 100 Pa of each co-reactant for 10 s. optB88-vdW is close kin to rev-vdW-DF2, and RPBE has no dispersion, which can give a molecule a false barrier to landing. The model has only the film's own surface and buries free carbon only where a quantity says so, so it can miss the decomposition that ends a real window. It assumes that by-products never return, so that an uphill cycle can run, that a dose of Si or B limits itself, and that just one layer of a compound film can react in a cycle, and mixes freely. It also assumes that H and a co-reactant's own species don't crowd the precursor's, though in DFT's layers they do. Many windows rest on that, so a note gives rev-vdW-DF2's value with shared crowding where it differs. Each cycle has its own list of steps, whose choice can change a carbon-bearing precursor's growth hundreds of times, and decide whether there is any. A full layer can jam, since a step's products need their whole size in it, which can give a false lack of growth. Growth can be very sensitive to those sizes: making one residue 7% smaller cut one cycle's a hundredfold, and giving fragments that differ only in H their own sizes, in place of one, moved some onsets by over 200 K, in several functionals alike. Growth counts as the film's where it's near its composition, the precursor doesn't go on depositing with its residues, and no one foreign solid stays favoured, with over one atom a nm² of its foreign elements on the face, through all the doses (in unlimited growth, the precursor's) of the last cycle, or of most of the last ones where they swing. One usually is after some dose, so a real film may be impure. Growth doesn't count as self-limited where a longer dose of the precursor, or of a co-reactant with Al or Zn, was found to raise the deposit steeply, to several layers. All four functionals put every checked deposition from a halide, a carbonyl or RuO4 too far uphill, by about half of its enthalpy's mean size, so a lack of growth, or etching, may be false even where they agree. This model missed our pass mark against published processes (70% of each outcome right, and temperatures within 50 K, better than guessing their median and 75% in order). So did an earlier version, whose cases guided its changes. It ran at its own doses, on flat faces, and is fitted to no case, but wasn't built blind to any. Growth counted, self-limited or not, at any temperature that the paper tried, unless one foreign solid stayed favoured. The figures are rev-vdW-DF2's. Its new cases are too few for a pass. Of 6 processes that grew the metal, it grew it in 3, but all of those are just old cases with one more dose. In 6 that grew an oxide or a nitride, it grew no metal, but nothing else either. For 7 precursors, its temperatures of decomposition were a mean 219 K from the published ones (42% of the absolute temperature; +162 K with its sign), or 120 K (23%; +40 K) if their carbon can become graphite, against 85 K for guessing their median. Many of the published ones are only upper bounds, and one is disputed. On the old cases, which are no test of the changes, it grew the metal in 19 of the 24 that did (RPBE in 4, and rev-vdW-DF2 in 2 if every adsorbate crowds every other), and wrongly in 3 of the 11 that didn't. It was off by 78 K (16%; +58 K) in 18 lowest reported temperatures of growth, against 47 K for guessing, and by 267 K (50%; +255 K) in 8 of decomposition, or 126 K (24%; +37 K) with graphite, against 86 K. Temperatures outside 50 to 650 °C count as those ends, and without graphite 9 of the 15 precursors didn't decompose below 650 °C. Most of the processes that grew the metal burn the ligands of Ru, Rh or Ir, and none confirms the model's growth from a chloride, or of a silicide or an aluminide. The model also missed our pass mark on published processes for Co, Cu, Ni, Pt, W and four nitrides, with no silicide or aluminide among them. They were listed beforehand, but the model was then changed after runs on closely related cycles, and a few weren't calculated. In rev-vdW-DF2 it grew the metal in 13 of 15 that did (7 if every adsorbate crowds every other, and 4 in RPBE), though two of those were only a Cu precursor's own decomposition. The count stayed at 13 until more of nitrogen's steps were added, which made it 14, but that came after these results had been seen, so the gain is no test. It grew the metal in just 2 of 12 more that had been set aside as poorer tests. It grew a conducting nitride in 2 of 10 that did, and only from 450 °C. Of 28 that gave an oxide, another nitride or nothing, it wrongly grew the conductor in 11 (4 with that crowding), and nothing in 14. With O₂ or O₃ as the only co-reactant, all 12 processes of Co, Cu, Ni and W really gave oxides, but it gave the metal in 7. It was off by a mean 122 K (23% of the absolute temperature; +89 K with its sign) in 11 lowest reported temperatures of growth, most of all on the nitrides, against 79 K for guessing their median. In 11 temperatures of decomposition, many only bounds and none on Cu or Ni, it was off by 264 K (51%; +264 K), or 135 K (26%; +84 K) with graphite, against 66 K. Those figures count as 650 °C the 2 that didn't grow below that, and the 7 that didn't decompose (1 with graphite)."], "members": [{"member": "CoSi(100)", "note": "None up to 923 K in RPBE. With shared crowding, 873 K. Any metal from the precursor by itself grows at this compound face's rates, though it would soon cover the face, so such growth may be false.", "rev-vdW-DF2": 823.0, "r²SCAN+rVV10": 798.0, "optB88-vdW": 748.0}, {"member": "CoSi₂(110)", "note": "None up to 923 K in rev-vdW-DF2, r²SCAN+rVV10 and RPBE. Any metal from the precursor by itself grows at this compound face's rates, though it would soon cover the face, so such growth may be false. ", "optB88-vdW": 923.0}, {"member": "CoSi₂(111)", "note": "None up to 923 K in r²SCAN+rVV10 and RPBE. With shared crowding, none. Any metal from the precursor by itself grows at this compound face's rates, though it would soon cover the face, so such growth may be false.", "rev-vdW-DF2": 873.0, "optB88-vdW": 598.0}], "agreement": {"margin": 25.0, "all methods": {"on_each_member's_sign": {"agree": 2, "disagree": 0}, "on_each_pair's_order": {"agree": 0, "disagree": 1}}, "rev-vdW-DF2 against optB88-vdW": {"on_each_member's_sign": {"agree": 2, "disagree": 0}, "on_each_pair's_order": {"agree": 0, "disagree": 1}, "mean_difference": 175.0, "mean_absolute_difference_as_percent_of_the_mean_size": 26.0, "mean_absolute_difference_in_changes_between_members_as_percent_of_their_mean_size": 133.3}}}, {"quantity": "the width of the film's window of self-limited growth up to 400 °C, in K (25 for each temperature in it)", "methods_and_checks": ["Our own mean-field simulations of thermal ALD on one face of the film, every 25 °C from 50 to 650 °C, with rate constants from plane-wave DFT: rev-vdW-DF2's structures and vibrations, and each functional's single points. Doses are 10 Pa of the precursor for 2 s and 100 Pa of each co-reactant for 10 s. optB88-vdW is close kin to rev-vdW-DF2, and RPBE has no dispersion, which can give a molecule a false barrier to landing. The model has only the film's own surface and buries free carbon only where a quantity says so, so it can miss the decomposition that ends a real window. It assumes that by-products never return, so that an uphill cycle can run, that a dose of Si or B limits itself, and that just one layer of a compound film can react in a cycle, and mixes freely. It also assumes that H and a co-reactant's own species don't crowd the precursor's, though in DFT's layers they do. Many windows rest on that, so a note gives rev-vdW-DF2's value with shared crowding where it differs. Each cycle has its own list of steps, whose choice can change a carbon-bearing precursor's growth hundreds of times, and decide whether there is any. A full layer can jam, since a step's products need their whole size in it, which can give a false lack of growth. Growth can be very sensitive to those sizes: making one residue 7% smaller cut one cycle's a hundredfold, and giving fragments that differ only in H their own sizes, in place of one, moved some onsets by over 200 K, in several functionals alike. Growth counts as the film's where it's near its composition, the precursor doesn't go on depositing with its residues, and no one foreign solid stays favoured, with over one atom a nm² of its foreign elements on the face, through all the doses (in unlimited growth, the precursor's) of the last cycle, or of most of the last ones where they swing. One usually is after some dose, so a real film may be impure. Growth doesn't count as self-limited where a longer dose of the precursor, or of a co-reactant with Al or Zn, was found to raise the deposit steeply, to several layers. All four functionals put every checked deposition from a halide, a carbonyl or RuO4 too far uphill, by about half of its enthalpy's mean size, so a lack of growth, or etching, may be false even where they agree. This model missed our pass mark against published processes (70% of each outcome right, and temperatures within 50 K, better than guessing their median and 75% in order). So did an earlier version, whose cases guided its changes. It ran at its own doses, on flat faces, and is fitted to no case, but wasn't built blind to any. Growth counted, self-limited or not, at any temperature that the paper tried, unless one foreign solid stayed favoured. The figures are rev-vdW-DF2's. Its new cases are too few for a pass. Of 6 processes that grew the metal, it grew it in 3, but all of those are just old cases with one more dose. In 6 that grew an oxide or a nitride, it grew no metal, but nothing else either. For 7 precursors, its temperatures of decomposition were a mean 219 K from the published ones (42% of the absolute temperature; +162 K with its sign), or 120 K (23%; +40 K) if their carbon can become graphite, against 85 K for guessing their median. Many of the published ones are only upper bounds, and one is disputed. On the old cases, which are no test of the changes, it grew the metal in 19 of the 24 that did (RPBE in 4, and rev-vdW-DF2 in 2 if every adsorbate crowds every other), and wrongly in 3 of the 11 that didn't. It was off by 78 K (16%; +58 K) in 18 lowest reported temperatures of growth, against 47 K for guessing, and by 267 K (50%; +255 K) in 8 of decomposition, or 126 K (24%; +37 K) with graphite, against 86 K. Temperatures outside 50 to 650 °C count as those ends, and without graphite 9 of the 15 precursors didn't decompose below 650 °C. Most of the processes that grew the metal burn the ligands of Ru, Rh or Ir, and none confirms the model's growth from a chloride, or of a silicide or an aluminide. The model also missed our pass mark on published processes for Co, Cu, Ni, Pt, W and four nitrides, with no silicide or aluminide among them. They were listed beforehand, but the model was then changed after runs on closely related cycles, and a few weren't calculated. In rev-vdW-DF2 it grew the metal in 13 of 15 that did (7 if every adsorbate crowds every other, and 4 in RPBE), though two of those were only a Cu precursor's own decomposition. The count stayed at 13 until more of nitrogen's steps were added, which made it 14, but that came after these results had been seen, so the gain is no test. It grew the metal in just 2 of 12 more that had been set aside as poorer tests. It grew a conducting nitride in 2 of 10 that did, and only from 450 °C. Of 28 that gave an oxide, another nitride or nothing, it wrongly grew the conductor in 11 (4 with that crowding), and nothing in 14. With O₂ or O₃ as the only co-reactant, all 12 processes of Co, Cu, Ni and W really gave oxides, but it gave the metal in 7. It was off by a mean 122 K (23% of the absolute temperature; +89 K with its sign) in 11 lowest reported temperatures of growth, most of all on the nitrides, against 79 K for guessing their median. In 11 temperatures of decomposition, many only bounds and none on Cu or Ni, it was off by 264 K (51%; +264 K), or 135 K (26%; +84 K) with graphite, against 66 K. Those figures count as 650 °C the 2 that didn't grow below that, and the 7 that didn't decompose (1 with graphite)."], "members": [{"member": "CoSi(100)", "note": "Any metal from the precursor by itself grows at this compound face's rates, though it would soon cover the face, so such growth may be false. ", "rev-vdW-DF2": 0.0, "r²SCAN+rVV10": 0.0, "optB88-vdW": 0.0, "RPBE": 0.0}, {"member": "CoSi₂(110)", "note": "Any metal from the precursor by itself grows at this compound face's rates, though it would soon cover the face, so such growth may be false. Near or below the simulated amounts of SiCl*, DFT's layers rebuild the face or react, so their saturation is unsure, and a real face may go on reacting.", "rev-vdW-DF2": 0.0, "r²SCAN+rVV10": 0.0, "optB88-vdW": 0.0, "RPBE": 0.0}, {"member": "CoSi₂(111)", "note": "Any metal from the precursor by itself grows at this compound face's rates, though it would soon cover the face, so such growth may be false. Growth counts as self-limited at 425 to 600 °C in optB88-vdW, though it's unlimited at a lower temperature. Only thresholds tell the two apart, so it may still rise in step with the dose.", "rev-vdW-DF2": 0.0, "r²SCAN+rVV10": 0.0, "optB88-vdW": 0.0, "RPBE": 0.0}], "agreement": {"margin": 25.0, "all methods but RPBE": {"on_each_member's_sign": {"agree": 0, "disagree": 0, "too_close_to_tell": 3}, "on_each_pair's_order": {"agree": 0, "disagree": 0, "too_close_to_tell": 3}}, "all methods": {"on_each_member's_sign": {"agree": 0, "disagree": 0, "too_close_to_tell": 3}, "on_each_pair's_order": {"agree": 0, "disagree": 0, "too_close_to_tell": 3}}, "r²SCAN+rVV10 against rev-vdW-DF2": {"on_each_member's_sign": {"agree": 0, "disagree": 0, "too_close_to_tell": 3}, "on_each_pair's_order": {"agree": 0, "disagree": 0, "too_close_to_tell": 3}, "mean_difference": 0.0, "mean_absolute_difference_as_percent_of_the_mean_size": null, "mean_absolute_difference_in_changes_between_members_as_percent_of_their_mean_size": null}, "optB88-vdW against rev-vdW-DF2": {"on_each_member's_sign": {"agree": 0, "disagree": 0, "too_close_to_tell": 3}, "on_each_pair's_order": {"agree": 0, "disagree": 0, "too_close_to_tell": 3}, "mean_difference": 0.0, "mean_absolute_difference_as_percent_of_the_mean_size": null, "mean_absolute_difference_in_changes_between_members_as_percent_of_their_mean_size": null}, "RPBE against rev-vdW-DF2": {"on_each_member's_sign": {"agree": 0, "disagree": 0, "too_close_to_tell": 3}, "on_each_pair's_order": {"agree": 0, "disagree": 0, "too_close_to_tell": 3}, "mean_difference": 0.0, "mean_absolute_difference_as_percent_of_the_mean_size": null, "mean_absolute_difference_in_changes_between_members_as_percent_of_their_mean_size": null}}}]}